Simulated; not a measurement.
{"series": "Ordered monolayers: R–COOH → RCOO* + ½ H₂; bare Nb(110); 5.21 molecules per nm²", "what_changes": "the tail", "about": "These values are gathered from the members' own records, and the series may have further members that aren't given here. A pair of members is compared in the methods that have both. The methods disagree on it if two put it in opposite orders, each by more than any stated margin, and it's otherwise too close to tell if one is within that margin. Signs are counted likewise. A percentage is null where the mean size is within the margin. Agreement between methods doesn't show that they're right.", "quantities": [{"quantity": "the energy of the equation, per molecule, in eV", "methods_and_checks": ["Plane-wave PAW DFT in VASP 6.6.1, at 0 K with no vibrations. rev-vdW-DF2 relaxed the structures, and r²SCAN+rVV10, optB88-vdW and BEEF-vdW are single points on those. These calculations missed our marks against measured monolayers, as their changes of work function are off by 69 to 87%, mostly too negative, and their energies are unchecked. A second, harder search of 55 random layers found a packing over 0.1 eV lower for 3 of them, by up to 0.3 eV (16%). It moved their changes of work function, which depend strongly on the packing, by about 0.14 eV (12%) on average, and by up to 1.6 eV."], "members": [{"member": "R = butyl", "note": "A carboxylate has bent over, and binds through its carbon too, with two single C–O bonds. Its dipole is unlike the upright form's.", "rev-vdW-DF2": -3.28, "r²SCAN+rVV10": -3.54, "optB88-vdW": -3.43, "BEEF-vdW": -2.67}, {"member": "R = phenyl", "note": "A carboxylate has bent over, and binds through its carbon too, with two single C–O bonds. Its dipole is unlike the upright form's.", "rev-vdW-DF2": -3.01, "r²SCAN+rVV10": -3.36, "optB88-vdW": -3.17, "BEEF-vdW": -2.16}, {"member": "R = octyl", "note": "A carboxylate has bent over, and binds through its carbon too, with two single C–O bonds. Its dipole is unlike the upright form's.", "rev-vdW-DF2": -3.58, "r²SCAN+rVV10": -3.85, "optB88-vdW": -3.87, "BEEF-vdW": -2.96}, {"member": "R = dodecyl", "note": "A carboxylate has bent over, and binds through its carbon too, with two single C–O bonds. Its dipole is unlike the upright form's.", "rev-vdW-DF2": -3.86, "r²SCAN+rVV10": -4.16, "optB88-vdW": -4.31, "BEEF-vdW": -2.95}, {"member": "R = octadecyl", "note": "A carboxylate has bent over, and binds through its carbon too, with two single C–O bonds. Its dipole is unlike the upright form's.", "rev-vdW-DF2": -4.38, "r²SCAN+rVV10": -4.71, "optB88-vdW": -5.06, "BEEF-vdW": -3.27}], "agreement": {"margin": 0.1, "all methods": {"on_each_member's_sign": {"agree": 5, "disagree": 0}, "on_each_pair's_order": {"agree": 9, "disagree": 0, "too_close_to_tell": 1}}, "r²SCAN+rVV10 against rev-vdW-DF2": {"on_each_member's_sign": {"agree": 5, "disagree": 0}, "on_each_pair's_order": {"agree": 10, "disagree": 0}, "mean_difference": -0.302, "mean_absolute_difference_as_percent_of_the_mean_size": 8.3, "mean_absolute_difference_in_changes_between_members_as_percent_of_their_mean_size": 7.2}, "optB88-vdW against rev-vdW-DF2": {"on_each_member's_sign": {"agree": 5, "disagree": 0}, "on_each_pair's_order": {"agree": 10, "disagree": 0}, "mean_difference": -0.346, "mean_absolute_difference_as_percent_of_the_mean_size": 9.6, "mean_absolute_difference_in_changes_between_members_as_percent_of_their_mean_size": 40.7}, "BEEF-vdW against rev-vdW-DF2": {"on_each_member's_sign": {"agree": 5, "disagree": 0}, "on_each_pair's_order": {"agree": 9, "disagree": 0, "too_close_to_tell": 1}, "mean_difference": 0.82, "mean_absolute_difference_as_percent_of_the_mean_size": 22.6, "mean_absolute_difference_in_changes_between_members_as_percent_of_their_mean_size": 38.9}}}, {"quantity": "the change of work function, in eV", "methods_and_checks": ["Plane-wave PAW DFT in VASP 6.6.1, at 0 K with no vibrations. rev-vdW-DF2 relaxed the structures, and r²SCAN+rVV10, optB88-vdW and BEEF-vdW are single points on those. These calculations missed our marks against measured monolayers, as their changes of work function are off by 69 to 87%, mostly too negative, and their energies are unchecked. A second, harder search of 55 random layers found a packing over 0.1 eV lower for 3 of them, by up to 0.3 eV (16%). It moved their changes of work function, which depend strongly on the packing, by about 0.14 eV (12%) on average, and by up to 1.6 eV."], "members": [{"member": "R = butyl", "note": "A carboxylate has bent over, and binds through its carbon too, with two single C–O bonds. Its dipole is unlike the upright form's.", "rev-vdW-DF2": -1.18, "r²SCAN+rVV10": -1.28, "optB88-vdW": -1.09, "BEEF-vdW": -1.0}, {"member": "R = phenyl", "note": "A carboxylate has bent over, and binds through its carbon too, with two single C–O bonds. Its dipole is unlike the upright form's.", "rev-vdW-DF2": -1.06, "r²SCAN+rVV10": -1.16, "optB88-vdW": -0.99, "BEEF-vdW": -0.92}, {"member": "R = octyl", "note": "A carboxylate has bent over, and binds through its carbon too, with two single C–O bonds. Its dipole is unlike the upright form's.", "rev-vdW-DF2": -1.18, "r²SCAN+rVV10": -1.29, "optB88-vdW": -1.1, "BEEF-vdW": -1.01}, {"member": "R = dodecyl", "note": "A carboxylate has bent over, and binds through its carbon too, with two single C–O bonds. Its dipole is unlike the upright form's.", "rev-vdW-DF2": -1.15, "r²SCAN+rVV10": -1.27, "optB88-vdW": -1.07, "BEEF-vdW": -0.99}, {"member": "R = octadecyl", "note": "A carboxylate has bent over, and binds through its carbon too, with two single C–O bonds. Its dipole is unlike the upright form's.", "rev-vdW-DF2": -1.14, "r²SCAN+rVV10": -1.25, "optB88-vdW": -1.07, "BEEF-vdW": -0.98}], "agreement": {"margin": 0.3, "all methods": {"on_each_member's_sign": {"agree": 5, "disagree": 0}, "on_each_pair's_order": {"agree": 0, "disagree": 0, "too_close_to_tell": 10}}, "r²SCAN+rVV10 against rev-vdW-DF2": {"on_each_member's_sign": {"agree": 5, "disagree": 0}, "on_each_pair's_order": {"agree": 0, "disagree": 0, "too_close_to_tell": 10}, "mean_difference": -0.108, "mean_absolute_difference_as_percent_of_the_mean_size": 9.5, "mean_absolute_difference_in_changes_between_members_as_percent_of_their_mean_size": null}, "optB88-vdW against rev-vdW-DF2": {"on_each_member's_sign": {"agree": 5, "disagree": 0}, "on_each_pair's_order": {"agree": 0, "disagree": 0, "too_close_to_tell": 10}, "mean_difference": 0.078, "mean_absolute_difference_as_percent_of_the_mean_size": 6.8, "mean_absolute_difference_in_changes_between_members_as_percent_of_their_mean_size": null}, "BEEF-vdW against rev-vdW-DF2": {"on_each_member's_sign": {"agree": 5, "disagree": 0}, "on_each_pair's_order": {"agree": 0, "disagree": 0, "too_close_to_tell": 10}, "mean_difference": 0.162, "mean_absolute_difference_as_percent_of_the_mean_size": 14.2, "mean_absolute_difference_in_changes_between_members_as_percent_of_their_mean_size": null}}}]}